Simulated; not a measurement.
{"series": "Adsorption of H on GaN(0001)", "what_changes": "how the surface is ended", "about": "These values are gathered from the members' own records, and the series may have further members that aren't given here. A pair of members is compared in the methods that have both. The methods disagree on it if two put it in opposite orders, each by more than any stated margin, and it's otherwise too close to tell if one is within that margin. Signs are counted likewise. A percentage is null where the mean size is within the margin. Agreement between methods doesn't show that they're right.", "quantities": [{"quantity": "adsorption energy, in eV", "methods_and_checks": ["Plane-wave PAW DFT, with one adsorbate in a periodic slab's cell. A learned potential proposed the poses, r²SCAN+rVV10 relaxed the best, and the other functionals took its lowest structure, which they relaxed again on metals and left as it was elsewhere, so another form may be lower in them. Each value is for the lowest structure found in which the adsorbate stays whole, counted from the clean slab and the free adsorbate, and is negative for binding. A member that reacted in every start, or in effect in its lowest structure, is missing. Reactions weren't searched for and no barrier was calculated, so a member with no remark on a lower product may be only metastable too. Members can also differ in their cell, as each one's coverage shows, and unlike surfaces in their slab's thickness and in how fully they're ended."], "members": [{"member": "GaN(0001), with three Cl for every four top Ga atoms", "note": "1.0 per nm²; H bonded to the surface's N at 1.03 Å, with 1 Ga–N bond of the slab opened, reaching below the outermost atoms; its class is unchecked against measurements", "r²SCAN+rVV10": -0.91, "rev-vdW-DF2": -1.0, "RPBE-D3": -0.98, "HSE06-D3": -0.82, "ωB97M-V": -0.78}, {"member": "GaN(0001), with three F for every four top Ga atoms", "note": "1.0 per nm²; H bonded to the surface's N at 1.03 Å, with 1 Ga–N bond of the slab opened; its class is unchecked against measurements; its own record has a doubt", "r²SCAN+rVV10": -1.74, "rev-vdW-DF2": -1.89, "RPBE-D3": -1.71, "HSE06-D3": -1.47, "ωB97M-V": -1.63}, {"member": "GaN(0001), with H on three in four of the top Ga atoms", "note": "1.0 per nm²; H bonded to the surface's N at 1.03 Å, with 1 Ga–N bond of the slab opened; the search also met a lower product of a reaction, at -1.34 eV in r²SCAN+rVV10; its class is unchecked against measurements", "r²SCAN+rVV10": -1.04, "rev-vdW-DF2": -1.23, "RPBE-D3": -1.2, "HSE06-D3": -0.94, "ωB97M-V": -0.89}, {"member": "GaN(0001), with NH₂ on three in four of the top Ga atoms and NH₃ on the rest", "note": "1.0 per nm²; H bonded to the surface's N at 1.05 Å; on a denser k-mesh than usual; this state may have a partly filled band, so its energy may depend more than usual on the coverage; its class is unchecked against measurements; its own record has a doubt", "r²SCAN+rVV10": -1.12, "rev-vdW-DF2": -1.47, "RPBE-D3": -1.29}, {"member": "GaN(0001), with OH on three in four of the top Ga atoms and H₂O on the rest", "note": "1.0 per nm²; H bonded to the surface's O at 1.02 Å; counted from a metastable form of the clean slab; on a denser k-mesh than usual; this state may have a partly filled band, so its energy may depend more than usual on the coverage; its class is unchecked against measurements; its own record has a doubt", "r²SCAN+rVV10": -1.48, "rev-vdW-DF2": -1.83, "RPBE-D3": -1.61}], "agreement": {"margin": 0.05, "all methods": {"on_each_member's_sign": {"agree": 5, "disagree": 0}, "on_each_pair's_order": {"agree": 10, "disagree": 0}}, "rev-vdW-DF2 against r²SCAN+rVV10": {"on_each_member's_sign": {"agree": 5, "disagree": 0}, "on_each_pair's_order": {"agree": 10, "disagree": 0}, "mean_difference": -0.226, "mean_absolute_difference_as_percent_of_the_mean_size": 18.0, "mean_absolute_difference_in_changes_between_members_as_percent_of_their_mean_size": 34.3}, "RPBE-D3 against r²SCAN+rVV10": {"on_each_member's_sign": {"agree": 5, "disagree": 0}, "on_each_pair's_order": {"agree": 10, "disagree": 0}, "mean_difference": -0.1, "mean_absolute_difference_as_percent_of_the_mean_size": 8.9, "mean_absolute_difference_in_changes_between_members_as_percent_of_their_mean_size": 23.3}, "HSE06-D3 against r²SCAN+rVV10": {"on_each_member's_sign": {"agree": 3, "disagree": 0}, "on_each_pair's_order": {"agree": 3, "disagree": 0}, "mean_difference": 0.153, "mean_absolute_difference_as_percent_of_the_mean_size": 12.5, "mean_absolute_difference_in_changes_between_members_as_percent_of_their_mean_size": 21.7}, "ωB97M-V against r²SCAN+rVV10": {"on_each_member's_sign": {"agree": 3, "disagree": 0}, "on_each_pair's_order": {"agree": 3, "disagree": 0}, "mean_difference": 0.13, "mean_absolute_difference_as_percent_of_the_mean_size": 10.6, "mean_absolute_difference_in_changes_between_members_as_percent_of_their_mean_size": 4.8}}}]}